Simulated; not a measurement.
{"formula": "V4CN", "space_group": "P2_1/c", "property": "Bader charges", "method": {"name": "r²SCAN, with Bader's analysis of the density", "program": "our DFT code", "known_error": "In our tests on over 100 crystals, our DFT code's and VASP's mean charges of an element differed by 0.01 e in the median, and by about 0.3 e at most, in perchlorates, where our DFT code's match a calculation with all the electrons."}, "notes": ["A Bader charge is not an oxidation state: in a salt it's usually smaller, and in an alloy it also counts how the atoms share the space.", "Our own script averages the atoms' charges, and gives any maximum of the density on a bond between two like atoms of a non-metal or metalloid to those atoms.", "Electrons between the atoms, as in an electride, count as an atom's unless the density has a maximum there."], "caution": "The crystal's structure or ground state is in some doubt; see the notes after the results.", "values": {"mean_charges_e": {"V": 0.93, "C": -1.95, "N": -1.78}, "mean_basin_volumes_Å3": {"V": 10.6, "C": 11.0, "N": 9.6}}, "structure": {"cell": {"a": 5.655, "b": 4.463, "c": 5.746, "beta": 119.48}, "sites": [["V", "4e", 0.1769, 0.2412, 0.3484], ["V", "4e", 0.3299, 0.7402, 0.1547], ["C", "2a", 0, 0, 0], ["N", "2b", 0.5, 0, 0]], "relaxed_in": "r²SCAN", "starting_structure": "a guess, made by putting other elements into another crystal's structure, and relaxing or resizing it with learned potentials"}, "ground_state": {"method": "r²SCAN", "program": "our DFT code", "energy_above_hull_meV_per_atom": 0, "magnetic_order": "none"}, "notes_on_the_results": {"notes": ["The remaining notes are on the crystal's structure and ground state.", "Learned potentials relaxed some other structures of this formula and put them higher, and DFT didn't calculate them, so one may still be lower."]}, "run_times": {"this_property": ["Our DFT code, r²SCAN single point with Bader charges (12 atoms, 756 k-points): 17 s on 16 vCPUs (AMD EPYC)."]}}